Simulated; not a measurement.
{"material": "F-43m GaSb(100) on Fm-3m LaP(100)", "family": "junctions of semiconductors and insulators", "design": {"substrate": "LaP", "film": "GaSb", "fit": 1}, "method": "One abrupt interface between two stoichiometric slabs in vacuum, at 0 K, with the film strained to the substrate. Indices are on the axes of each space group's standard setting. Each crystal was relaxed beforehand in r²SCAN+rVV10 in VASP. The learned potential PET-MAD ranked its faces and endings, and with D3 chose the arrangement, and but for magnetic metals and some other magnets set the film's thinning and inner displacements and each slab's far face, which DFT holds as they are. r²SCAN+rVV10 in our DFT code (PAW, 480 eV, dipole correction) relaxed up to 6 Å on each side of the interface, and the same atoms of each slab alone, for up to three pairs of endings. The values are those of the pair with the highest work of separation less the cost of its two cuts, which is the potential's less what the bare slabs gain in DFT. Band edges are those of the unstrained bulk crystals in HSE06, plus any spin–orbit shift from r²SCAN in VASP, lined up by the atoms' potentials in each slab's middle, and followed to the interface along any field there.", "check_against_measurements": {"summary": "The valence offsets were compared with published measurements on 103 pairs, whatever face was measured, and the conduction offsets on 40, many of them derived from measured gaps. They were 0.91 and 0.93 eV off (root mean square). Half of the valence offsets were within 0.38 eV, but 19 missed by over 1 eV, and the worst by 3.9 eV. Sorted afterwards, those with a face that is said to be made neutral by a partly filled plane, or with a warning of a field, did no better than predicting no change, and those with a gap of over 6 eV were about 1.2 eV off. The work and the dipole are unchecked. About a fifth of the library was added after this comparison: most of its magnets, ordered alloys and semimetals, every crystal of over 24 atoms, and those with Pr, Nd or a noble gas.", "properties": {"valence offset": {"bar": "missed, with a mean error in a change of 0.92 eV, against a bar of 0.35 and 1.76 for predicting no change", "least_change_taken_as_resolved": "0.95 eV"}, "conduction offset": {"bar": "missed, with a mean error in a change of 0.70 eV, against a bar of 0.35 and 1.42 for predicting no change", "least_change_taken_as_resolved": "0.95 eV"}}}, "known_limit": "Our DFT code often warns that a k-mesh, which is shifted off Γ, lacks the crystal's symmetry. For 107 bulk crystals with that warning, the HSE06 gaps were within 0.1 eV of VASP's. Its effect on the slabs is untested.", "warnings": ["Nothing tests how far the two crystals would react in time, or whether this interface could be grown. Other faces, endings or oxygen contents can give very different values."], "caution": "Some of these results are doubtful; see the notes after them.", "substrate": {"formula": "LaP", "space_group": "Fm-3m", "lattice_lengths_A": [6.05, 6.05, 6.05], "face": "(100)", "cells_in_the_ending": 1, "outer_planes_before_relaxing": "LaP, LaP at 3.0 Å", "on_the_relaxed_bare_face": "each element's outermost atom lies at a depth of 0.0 Å for P and 0.0 Å for La", "hse06_gap_eV": 0.07, "r2scan_rvv10_gap_without_spin_orbit_coupling_eV": 0.05, "spin_orbit_coupling_included": true, "bare_ionisation_energy_eV": 3.99, "bare_electron_affinity_eV": 3.92}, "film": {"formula": "GaSb", "space_group": "F-43m", "lattice_lengths_A": [6.11, 6.11, 6.11], "face": "(100)", "cells_in_the_ending": 2, "outer_planes_before_relaxing": "Ga, Sb₂ at 1.5 Å", "on_the_relaxed_bare_face": "each element's outermost atom lies at a depth of 0.0 Å for Ga and 0.1 Å for Sb", "note": "The lattice lengths are the unstrained crystal's, and the bare levels the strained film's.", "hse06_gap_eV": 0.61, "r2scan_rvv10_gap_without_spin_orbit_coupling_eV": 0.49, "spin_orbit_coupling_included": true, "bare_ionisation_energy_eV": 4.29, "bare_electron_affinity_eV": 3.68}, "fit": "2 cells of GaSb(100) on 2 of LaP(100), with [001] along [001], in 36.6 Å² and 64 atoms; the film is strained by −1.0% and −1.0% in the plane and +1.1% along its normal", "values": {"valence_offset_eV": 0.59, "conduction_offset_eV": 1.13, "work_of_separation_J_per_m2": 1.0, "shortest_distance_across_A": 2.38, "interface_dipole_eV": 0.89, "alignment": "a broken gap (type III), with the lower conduction edge in LaP and the higher valence edge in GaSb"}, "standard_errors": {"work_of_separation_J_per_m2": 0.11, "valence_offset_eV": 0.2, "conduction_offset_eV": 0.2, "interface_dipole_eV": 0.4, "shortest_distance_across_A": 0.03}, "definitions": {"valence_offset_eV": "The film's valence edge less the substrate's.", "conduction_offset_eV": "The film's conduction edge less the substrate's.", "work_of_separation_J_per_m2": "The energy to part the interface into two relaxed slabs, with the film still strained.", "shortest_distance_across_A": "The shortest distance between an atom of the substrate and one of the film.", "interface_dipole_eV": "How far joining raises the film's levels against the substrate's, from where a common vacuum level puts them.", "standard_errors": "Rough allowances for tied endings, a field in a slab, charge in r²SCAN's bands or a semimetal's gap on the k-mesh. They aren't statistical, and leave out the method's own error."}, "search": ["the learned potential PET-MAD, with D3's dispersion, relaxed 32 placings of 2 pairs of endings, and has a work of separation of 1.05 J/m² for this one", "LaP ends, before relaxing and in one cell of its face, in LaP, LaP at 3.0 Å", "GaSb(100) is made neutral by a partly filled outer plane, and ends, before relaxing and in 2 cells of its face, in Ga, Sb₂ at 1.5 Å"], "other_endings": ["in the same DFT with GaSb ending in Sb, Ga₂ at 1.5 Å, which ranks 0.00 J/m² behind: valence offset +0.66 eV, conduction offset +1.20 eV, dipole +1.59 eV and work of separation 1.23 J/m², with a bare ionisation energy of 4.92 eV for GaSb and Ga–P nearest across (its joined cell's furthest atom, of Ga, moved 1.24 Å; less sure, for a field in a slab, charge in r²SCAN's own bands, states deep in a bare slab's gap, a rearranged joined cell and the start of a reaction or of mixing)", "another pair of endings ties with the first, in this ranking or in the potential's alone, so its values could have come first"], "bonding": "shortest distance across 2.38 Å (Ga–P, the film's atom first); contacts within 1.17 times their covalent radii and 0.7 Å of both atoms' shortest: Ga–P 2.7 per nm² at 2.38 Å, Sb–La 5.5 per nm² at 3.36 Å", "structure": {"cell_A": [[4.278, 4.278, 0.0], [-4.278, 4.278, 0.0], [0.0, 0.0, 60.48]], "symbols": "La P La P La P La P La P La P La P La P La P La P La P La P La P La P La P La P Ga Sb Sb Ga Ga Sb Sb Ga Ga Sb Sb Ga Ga Sb Sb Ga Ga Sb Sb Ga Ga Sb Sb Ga Ga Sb Sb Ga Ga Sb Sb Ga", "substrate_atoms": 32, "positions_from_the_learned_potential_A": [[2.14, 2.15, 7.24], [-0.0, 0.01, 7.19], [0.0, 0.01, 10.19], [2.13, 2.14, 10.16], [2.14, 2.14, 13.17], [0.0, 0.0, 13.17], [0.0, 0.0, 16.19], [2.14, 2.14, 16.19], [2.14, 2.14, 19.22], [0.0, 0.0, 19.22], [0.0, 0.0, 22.24], [2.14, 2.14, 22.24], [-2.13, 6.4, 25.23], [4.26, 4.27, 25.26], [4.25, 4.29, 28.23], [-2.13, 6.32, 28.14], [-2.14, 2.15, 7.24], [-0.0, 4.29, 7.19], [0.0, 4.29, 10.19], [2.13, 6.42, 10.16], [-2.14, 2.14, 13.17], [0.0, 4.28, 13.17], [0.0, 4.28, 16.19], [-2.14, 2.14, 16.19], [-2.14, 2.14, 19.22], [0.0, 4.28, 19.22], [0.0, 4.28, 22.24], [-2.14, 2.14, 22.24], [-2.13, 2.15, 25.2], [0.01, 4.27, 25.26], [0.05, 4.29, 28.22], [-2.13, 2.19, 28.26], [2.17, 3.38, 53.29], [2.17, 5.86, 53.18], [-2.11, 5.17, 53.18], [0.03, 5.52, 51.55], [0.03, 1.24, 51.56], [0.02, 7.66, 49.97], [0.04, 3.38, 49.97], [2.17, 3.37, 48.44], [-2.11, 3.37, 48.44], [2.17, 5.51, 46.89], [-2.11, 5.51, 46.89], [0.03, 5.51, 45.35], [0.03, 1.23, 45.35], [0.03, 7.65, 43.8], [0.03, 3.37, 43.8], [2.17, 3.37, 42.26], [-2.11, 3.37, 42.26], [2.17, 5.51, 40.71], [-2.11, 5.51, 40.71], [0.03, 5.51, 39.17], [0.03, 1.23, 39.17], [0.03, 7.65, 37.62], [0.03, 3.37, 37.62], [2.17, 3.37, 36.08], [-2.11, 3.37, 36.08], [2.17, 5.53, 34.53], [-2.11, 5.49, 34.57], [-0.01, 5.45, 32.99], [0.06, 1.18, 32.99], [-0.27, 7.61, 31.43], [0.33, 3.34, 31.42], [-2.12, 3.01, 30.49]], "relaxed_positions_A": [[2.14, 2.15, 7.24], [-0.0, 0.01, 7.19], [0.0, 0.01, 10.19], [2.13, 2.14, 10.16], [2.14, 2.14, 13.17], [0.0, 0.0, 13.17], [0.0, 0.0, 16.19], [2.14, 2.14, 16.19], [2.14, 2.14, 19.22], [0.0, 0.0, 19.22], [0.0, 0.0, 22.24], [2.14, 2.14, 22.24], [-2.13, 6.42, 25.26], [4.26, 4.28, 25.27], [4.25, 4.29, 28.24], [-2.13, 6.3, 28.17], [-2.14, 2.15, 7.24], [-0.0, 4.29, 7.19], [0.0, 4.29, 10.19], [2.13, 6.42, 10.16], [-2.14, 2.14, 13.17], [0.0, 4.28, 13.17], [0.0, 4.28, 16.19], [-2.14, 2.14, 16.19], [-2.14, 2.14, 19.22], [0.0, 4.28, 19.22], [0.0, 4.28, 22.24], [-2.14, 2.14, 22.24], [-2.13, 2.16, 25.23], [0.02, 4.28, 25.27], [0.04, 4.29, 28.24], [-2.13, 2.17, 28.28], [2.16, 3.39, 53.32], [2.16, 5.88, 53.2], [-2.11, 5.19, 53.21], [0.02, 5.53, 51.58], [0.02, 1.25, 51.59], [0.01, 7.67, 50.0], [0.04, 3.39, 50.0], [2.16, 3.39, 48.46], [-2.12, 3.39, 48.46], [2.16, 5.53, 46.92], [-2.12, 5.53, 46.92], [0.02, 5.53, 45.37], [0.02, 1.25, 45.37], [0.02, 7.67, 43.83], [0.02, 3.39, 43.83], [2.16, 3.39, 42.29], [-2.12, 3.39, 42.29], [2.16, 5.53, 40.74], [-2.12, 5.53, 40.74], [0.02, 5.53, 39.2], [0.02, 1.25, 39.2], [0.02, 7.67, 37.65], [0.02, 3.39, 37.65], [2.16, 3.39, 36.11], [-2.12, 3.39, 36.11], [2.16, 5.54, 34.56], [-2.12, 5.52, 34.6], [-0.0, 5.46, 33.02], [0.05, 1.18, 33.02], [-0.26, 7.62, 31.46], [0.3, 3.34, 31.45], [-2.12, 2.97, 30.52]], "largest_force_eV_per_A": 0.028}, "notes_on_the_results": {"warnings": ["r²SCAN all but closes LaP's gap, so its edges are less sure.", "GaSb's bare levels, and so the dipole, are those of its partly filled plane, and may be far from a real surface's. So may the line-up, where the crystals hardly bond.", "In r²SCAN's narrower gaps the two crystals' bands overlap, so charge that passes between them may make the offsets too small.", "Alone, the slab of GaSb has rearranged, moving an atom of Ga by 1.3 Å. Its bare levels are that slab's, and the work is measured against it."]}, "run_times": ["structure search with the learned potential PET-MAD and D3 (64 atoms): 144 s on 16 vCPUs (AMD EPYC).", "r²SCAN+rVV10 potentials and edges of a bulk crystal in our DFT code, 2 runs (2 atoms): 4 to 5 s each on 16 vCPUs (AMD EPYC).", "HSE06 band edges of a bulk crystal in our DFT code, 2 runs (2 atoms): 6 to 8 s each on 16 vCPUs (AMD EPYC).", "r²SCAN+rVV10 relaxation of a slab in our DFT code, 5 runs (32 to 64 atoms): 66 to 624 s each on 16 vCPUs (AMD EPYC, Intel Xeon).", "r²SCAN+rVV10 single point of a slab in our DFT code, 5 runs (32 to 64 atoms): 17 to 84 s each on 16 vCPUs (AMD EPYC)."]}